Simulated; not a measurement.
{"formula": "Na2CuAlAs2", "space_group": "Ibam", "property": "orbital make-up of the electronic states", "method": {"name": "r²SCAN, with Löwdin's projections of the states", "program": "our DFT code", "known_error": "In our tests on 61 crystals, our DFT code and VASP agreed within 0.05 eV on a centre and 1 point on a share nine times in ten, but another choice of orbitals often changes a share by 10 to 60% of itself, and typically moves a centre by 0.1 eV, or by 0.3 for an early metal's d and 0.7 for a metal's p."}, "notes": ["Our DFT code projects the states on free atoms' orbitals, made orthogonal by Löwdin's method, and our own script averages over energy, so counts and shares are approximate.", "A shell's centre is the mean energy of the middle 80% of its filled states, over all its element's atoms, and its marks are the means around their 10% and 90% points. Its count includes its share of the bonds, so a formally empty shell has one too.", "Energies are from the valence-band top, and states are counted down to −12 eV, or −17 for Al 3p, As 4s and As 4p. A shell may have gaps between its marks, so its centre is a mean and needn't be a level. Weight in a distant band can pull a mark far out, and the centre too.", "The shares of the highest filled and the lowest empty state are means over any states that are degenerate with them. Those within 0.3 eV can differ, since a flatter band nearby can outweigh that state.", "The remaining notes are on the crystal's structure and ground state.", "The gap in r²SCAN is typically 20 to 30% too narrow, by our tests."], "caution": "Some of these results are doubtful; see the notes after them.", "values": {"filled_shells": {"Cu 3d": {"electrons_per_atom": 9.8, "centre_eV": -2.56, "lower_mark_eV": -3.5, "upper_mark_eV": -1.3}, "Al 3p": {"electrons_per_atom": 2.0, "centre_eV": null, "lower_mark_eV": null, "upper_mark_eV": -1.8}, "As 4s": {"electrons_per_atom": 1.6, "centre_eV": -10.85, "lower_mark_eV": -12.2, "upper_mark_eV": -5.3}, "As 4p": {"electrons_per_atom": 4.3, "centre_eV": -2.95, "lower_mark_eV": -5.5, "upper_mark_eV": -0.7}}, "shares_within_0.3_eV_of_the_valence_band_top_percent": {"As 4p": 71, "Cu 3d": 22, "Al 3p": 3, "As 4s": 1, "the rest": 4}, "shares_within_0.3_eV_of_the_conduction_band_bottom_percent": {"As 4s": 12, "As 4p": 11, "Al 3p": 9, "Cu 3d": 4, "the rest": 64}, "shares_of_the_highest_filled_state_percent": {"As 4p": 74, "Cu 3d": 22, "Al 3p": 2, "the rest": 2}, "shares_of_the_lowest_empty_state_percent": {"As 4s": 43, "As 4p": 2, "the rest": 55}}, "structure": {"cell": {"a": 5.61, "b": 14.05, "c": 5.952}, "sites": [["Na", "8j", 0.2297, 0.1758, 0], ["Cu", "4a", 0, 0, 0.25], ["Al", "4b", 0.5, 0, 0.25], ["As", "8j", 0.2374, 0.3934, 0]], "relaxed_in": "r²SCAN", "starting_structure": "a guess, made by putting other elements into another crystal's structure, and relaxing or resizing it with learned potentials"}, "ground_state": {"method": "r²SCAN", "program": "our DFT code", "energy_above_hull_meV_per_atom": 0, "magnetic_order": "none"}, "notes_on_the_results": {"notes": ["Part of Al 3p lies far down, among the s bands, which pull its lower mark down to −11.4 eV, and can pull its centre too, which comes out at −5.85 eV, so neither is given as a value.", "The rest of the states lies in shells that aren't named, such as most elements' outer s, or in no orbital, as between the atoms. At the conduction-band bottom it is so large that the named shells are a poor description. Most metals' empty p shells aren't projected on, so their neighbours' counts and shares take in part of that weight."]}, "run_times": {"this_property": ["Our DFT code, r²SCAN single point with density of states (12 atoms, 5×5×5 k-mesh, 11×11×11 k-mesh for the density of states): 32 s on 16 vCPUs (Intel Xeon)."]}}